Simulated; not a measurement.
{"formula": "Gd3BS6", "space_group": "Cmc2_1", "property": "magnetic ground state among collinear orders", "method": {"name": "r²SCAN", "program": "dft", "known_error": "On compounds whose moments are Gd's in our tests, it told rightly whether a magnet has a net moment or is an antiferromagnet in 74 of 88, and gave a net moment to 14 of the 68 antiferromagnets. Its competing phases and elements may have used any of our builds. Put on one zero, their energies agreed within 0.13 meV per atom in nine of ten, but about one magnetic run in fifty ended in another state."}, "notes": ["The moments are spins alone, and a site's is that within a sphere whose radius is about 0.4 of its atom's shortest bond.", "A label such as Gd1 counts that element's sites, in the structure's order.", "The gap in r²SCAN is typically 20 to 30% too narrow, by our tests."], "caution": "Some of these results are doubtful; see the notes after them.", "values": {"magnetic_order": "antiferromagnetic", "kind_of_order_is_decided_in_this_method": true, "net_moment_μB_per_formula_unit": 0.0, "site_moments_μB": {"Gd1": [6.96, -6.96], "Gd2": [6.95, -6.95]}, "list_of_orders": [{"order": "the ground state's order (spins opposed in none of the Gd2–Gd2 pairs at 3.91 Å, all at 4.14 Å, all of the Gd1–Gd2 pairs at 4.27 Å, half at 4.37 Å, all at 5.02 Å, none of the Gd2–Gd2 pairs at 5.21 Å and all at 5.69 Å)", "energy_meV_per_magnetic_atom": -1.5}, {"order": "spins opposed in none of the Gd2–Gd2 pairs at 3.91 Å, all at 4.14 Å, none of the Gd1–Gd2 pairs at 4.27 Å, all at 4.37 Å, none at 5.02 Å, all of the Gd2–Gd2 pairs at 5.21 Å and all at 5.69 Å", "energy_meV_per_magnetic_atom": -1.2}, {"order": "spins opposed in none of the Gd2–Gd2 pairs at 3.91 Å, all at 4.14 Å, none of the Gd1–Gd2 pairs at 4.27 Å, half at 4.37 Å, none at 5.02 Å, none of the Gd2–Gd2 pairs at 5.21 Å and all at 5.69 Å", "energy_meV_per_magnetic_atom": -1.1}, {"order": "parallel spins", "energy_meV_per_magnetic_atom": 0}]}, "structure": {"cell": {"a": 10.679, "b": 13.131, "c": 6.307}, "sites": [["Gd", "4a", 0, 0.1029, 0], ["Gd", "8b", 0.1829, 0.398, 0.0885], ["B", "4a", 0, 0.3045, 0.6382], ["S", "4a", 0, 0.2917, 0.3291], ["S", "4a", 0, 0.4452, 0.7504], ["S", "8b", 0.1617, 0.0277, 0.296], ["S", "8b", 0.1477, 0.2438, 0.7704]], "relaxed_in": "r²SCAN", "starting_structure": "a guess, made by putting other elements into a known structure and scaling its cell"}, "ground_state": {"method": "r²SCAN", "program": "dft", "energy_above_hull_meV_per_atom": 43}, "notes_on_the_results": {"notes": ["By their coarse meshes of k-points, the list's energies can be several meV off.", "Spins are parallel out to 3.91 Å, and opposed in all of the Gd2–Gd2 pairs at 4.14 Å and in all of the Gd1–Gd1 pairs at 4.15 Å. The pairs that S bridges at over 140° are Gd–S–Gd at 5.69 Å (145°), all opposed.", "This is the lowest state found from 18 collinear starts. The list's distances and energies, per Gd, are from rougher runs with fewer k-points, on the structure relaxed from parallel spins. With the full k-points, and relaxed only where that promised a gain, this state lies 1.5 meV per Gd below parallel spins. Relaxing this order promised next to no gain, so its structure is the one to which the parallel start relaxed. The list leaves out further states, from −1.0 up."]}}